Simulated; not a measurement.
{"series": "The (0001) films of Os (hcp), with Cl on the upper face", "what_changes": "the thickness", "about": "These values are gathered from the members' own records, and the series may have further members that aren't given here. A pair of members is compared in the methods that have both. The methods disagree on it if two put it in opposite orders, each by more than any stated margin, and it's otherwise too close to tell if one is within that margin. Signs are counted likewise. A percentage is null where the mean size is within the margin. Agreement between methods doesn't show that they're right.", "quantities": [{"quantity": "the ballistic conductance per area along [11-20], in 1/(fΩ m²)", "methods_and_checks": ["Plane-wave DFT in VASP, for perfect, free-standing cuts through the crystal, relaxed in r²SCAN, and scaled to each other method's lattice. The cover has one atom in every 2 repeats of the bare film, or 7.7 per nm². It's perfectly ordered, so it changes the bands but scatters nothing. Its atoms lie 2.7 Å apart, in rows that are 4.7 Å apart and run at 60° to [11-20] and 30° to [1-100]. PBEsol+SOC has spin–orbit coupling. Sizes are nominal. The ballistic conductance counts the open channels at 300 K, and isn't a resistivity. It hasn't been checked against measurements."], "members": [{"member": "0.65 nm, of Os6Cl", "note": "Cl atoms this close in their rows probably repel one another, so they bind more weakly than in a sparser cover, and their overlap may be much of the change in conductance.", "r²SCAN": 1.11, "PBEsol": 1.14, "RPBE": 1.11, "PBEsol+SOC": 1.02}, {"member": "1.08 nm, of Os10Cl", "note": "Cl atoms this close in their rows probably repel one another, so they bind more weakly than in a sparser cover, and their overlap may be much of the change in conductance.", "r²SCAN": 1.09, "PBEsol": 1.09, "RPBE": 1.08, "PBEsol+SOC": 1.04}], "agreement": {"margin": 0.04, "all methods": {"on_each_member's_sign": {"agree": 2, "disagree": 0}, "on_each_pair's_order": {"agree": 0, "disagree": 0, "too_close_to_tell": 1}}, "PBEsol against r²SCAN": {"on_each_member's_sign": {"agree": 2, "disagree": 0}, "on_each_pair's_order": {"agree": 0, "disagree": 0, "too_close_to_tell": 1}, "mean_difference": 0.015, "mean_absolute_difference_as_percent_of_the_mean_size": 1.4, "mean_absolute_difference_in_changes_between_members_as_percent_of_their_mean_size": null}, "RPBE against r²SCAN": {"on_each_member's_sign": {"agree": 2, "disagree": 0}, "on_each_pair's_order": {"agree": 0, "disagree": 0, "too_close_to_tell": 1}, "mean_difference": -0.005, "mean_absolute_difference_as_percent_of_the_mean_size": 0.5, "mean_absolute_difference_in_changes_between_members_as_percent_of_their_mean_size": null}, "PBEsol+SOC against r²SCAN": {"on_each_member's_sign": {"agree": 2, "disagree": 0}, "on_each_pair's_order": {"agree": 0, "disagree": 0, "too_close_to_tell": 1}, "mean_difference": -0.07, "mean_absolute_difference_as_percent_of_the_mean_size": 6.4, "mean_absolute_difference_in_changes_between_members_as_percent_of_their_mean_size": null}}}, {"quantity": "the ballistic conductance per area along [1-100], in 1/(fΩ m²)", "methods_and_checks": ["Plane-wave DFT in VASP, for perfect, free-standing cuts through the crystal, relaxed in r²SCAN, and scaled to each other method's lattice. The cover has one atom in every 2 repeats of the bare film, or 7.7 per nm². It's perfectly ordered, so it changes the bands but scatters nothing. Its atoms lie 2.7 Å apart, in rows that are 4.7 Å apart and run at 60° to [11-20] and 30° to [1-100]. PBEsol+SOC has spin–orbit coupling. Sizes are nominal. The ballistic conductance counts the open channels at 300 K, and isn't a resistivity. It hasn't been checked against measurements."], "members": [{"member": "0.65 nm, of Os6Cl", "note": "Cl atoms this close in their rows probably repel one another, so they bind more weakly than in a sparser cover, and their overlap may be much of the change in conductance.", "r²SCAN": 1.2, "PBEsol": 1.25, "RPBE": 1.21, "PBEsol+SOC": 1.17}, {"member": "1.08 nm, of Os10Cl", "note": "Cl atoms this close in their rows probably repel one another, so they bind more weakly than in a sparser cover, and their overlap may be much of the change in conductance.", "r²SCAN": 1.21, "PBEsol": 1.22, "RPBE": 1.21, "PBEsol+SOC": 1.18}], "agreement": {"margin": 0.03, "all methods": {"on_each_member's_sign": {"agree": 2, "disagree": 0}, "on_each_pair's_order": {"agree": 0, "disagree": 0, "too_close_to_tell": 1}}, "PBEsol against r²SCAN": {"on_each_member's_sign": {"agree": 2, "disagree": 0}, "on_each_pair's_order": {"agree": 0, "disagree": 0, "too_close_to_tell": 1}, "mean_difference": 0.03, "mean_absolute_difference_as_percent_of_the_mean_size": 2.5, "mean_absolute_difference_in_changes_between_members_as_percent_of_their_mean_size": null}, "RPBE against r²SCAN": {"on_each_member's_sign": {"agree": 2, "disagree": 0}, "on_each_pair's_order": {"agree": 0, "disagree": 0, "too_close_to_tell": 1}, "mean_difference": 0.005, "mean_absolute_difference_as_percent_of_the_mean_size": 0.4, "mean_absolute_difference_in_changes_between_members_as_percent_of_their_mean_size": null}, "PBEsol+SOC against r²SCAN": {"on_each_member's_sign": {"agree": 2, "disagree": 0}, "on_each_pair's_order": {"agree": 0, "disagree": 0, "too_close_to_tell": 1}, "mean_difference": -0.03, "mean_absolute_difference_as_percent_of_the_mean_size": 2.5, "mean_absolute_difference_in_changes_between_members_as_percent_of_their_mean_size": null}}}, {"quantity": "the adsorption energy over half a molecule, in eV", "methods_and_checks": ["Plane-wave DFT in VASP, for perfect, free-standing cuts through the crystal, relaxed in r²SCAN, and scaled to each other method's lattice. The cover has one atom in every 2 repeats of the bare film, or 7.7 per nm². It's perfectly ordered, so it changes the bands but scatters nothing. Its atoms lie 2.7 Å apart, in rows that are 4.7 Å apart and run at 60° to [11-20] and 30° to [1-100]. PBEsol+SOC has spin–orbit coupling. Sizes are nominal. The ballistic conductance counts the open channels at 300 K, and isn't a resistivity. It hasn't been checked against measurements."], "members": [{"member": "0.65 nm, of Os6Cl", "note": "Cl atoms this close in their rows probably repel one another, so they bind more weakly than in a sparser cover, and their overlap may be much of the change in conductance.", "r²SCAN": -1.55, "PBEsol": -1.63, "RPBE": -1.11}, {"member": "1.08 nm, of Os10Cl", "note": "Cl atoms this close in their rows probably repel one another, so they bind more weakly than in a sparser cover, and their overlap may be much of the change in conductance.", "r²SCAN": -1.6, "PBEsol": -1.69, "RPBE": -1.15}], "agreement": {"margin": 0.03, "all methods": {"on_each_member's_sign": {"agree": 2, "disagree": 0}, "on_each_pair's_order": {"agree": 1, "disagree": 0}}, "PBEsol against r²SCAN": {"on_each_member's_sign": {"agree": 2, "disagree": 0}, "on_each_pair's_order": {"agree": 1, "disagree": 0}, "mean_difference": -0.085, "mean_absolute_difference_as_percent_of_the_mean_size": 5.4, "mean_absolute_difference_in_changes_between_members_as_percent_of_their_mean_size": 20.0}, "RPBE against r²SCAN": {"on_each_member's_sign": {"agree": 2, "disagree": 0}, "on_each_pair's_order": {"agree": 1, "disagree": 0}, "mean_difference": 0.445, "mean_absolute_difference_as_percent_of_the_mean_size": 28.3, "mean_absolute_difference_in_changes_between_members_as_percent_of_their_mean_size": 20.0}}}]}